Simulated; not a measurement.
{"subject": "a clean grain boundary", "material": "TiB2 (AlB2 type)", "boundary": "(11-22)[1-100] symmetric tilt boundary", "method": "Plane-wave PAW DFT in our DFT code, at 0 K, without vibrations or spin–orbit coupling. The cell is a periodic bicrystal of 78 atoms, with two equivalent boundaries about 15 Å apart. r²SCAN relaxed its atoms (to 0.01 eV/Å, from a shaken start in place of the program's test for saddles) and its third vector, with the other two held at r²SCAN's bulk lattice. The boundary's energy is the bicrystal's excess over the perfect crystal, on the same k-points in the plane. The work of separation is the energy to part one boundary into two faces in the same repeat, so it has no plastic work and no larger reconstruction. The faces are as the cut leaves them, and may keep part of the boundary. r²SCAN relaxed the faces on a coarser mesh, and their energy is on the bicrystal's. The values in PBEsol and RPBE are single points on r²SCAN's structures, scaled evenly to each method's own bulk volume. The bicrystal's mesh has 140 k-points, a Gaussian smearing of 0.15 eV is extrapolated to none, and the smooth cutoff's middle is 450 eV in r²SCAN, 450 eV in PBEsol and 450 eV in RPBE. The search for lower electronic states was on for these energies.", "search": "Potentials only proposed the structures. 485 trials, many with annealing, varied the grains' slide and the boundary's number of atoms, in repeats of up to 2 coincidence cells, at the crystal's own composition. Most ran on the learned potential NEP89, and the learned potential PET-MAD ranked the best. The first two searches, which were independent, ended on the same energy. No other form came close on the potential, and r²SCAN relaxed this one. The cut is the weakest that the potential found among 71 flat and wavy ones.", "lab_check": "Our energies of conducting compounds' boundaries have no lab check, as we found no usable measurement.", "our_tests": "These are of samples from all our crystals. Of 62 boundaries searched again, about three times as long and from other seeds, 4 fell by 3 to 5% in energy and no other by over 1%. In 30, grains 1.7 times as thick changed the energy by 1.3% on average (at most 6.5%), and the excess volume by 0.03 Å (10% of its mean). Relaxing 13 again, with no symmetry and the program's own tolerances and test for saddles, left 12 within 0.5%, while one grain of the other transformed. On six, VASP's r²SCAN was within 3% of our DFT code's in the work of separation, and in the energy within 4%, or 0.003 J/m² for a twin of 0.02.", "doubts": ["Its work of separation is an upper bound, as a larger repeat or a further search may find a weaker cut."], "geometry": {"relation": "The upper grain is the lower one turned by 180° about the boundary's normal.", "disorientation_deg": 86, "lower_grain's_directions": {"x": "[1-100]", "y": "[11-2-3]"}, "r²SCAN_lattice_constants_A": [3.025, 3.025, 3.222], "in_series": ["symmetric tilt about [1-100], at 94° (the tilt angle, which is 0° on (0001))", "twins by 180° about the boundary's normal"]}, "boundary_energy_J_m2": {"r²SCAN": 2.345, "PBEsol": 2.331, "RPBE": 2.149}, "work_of_separation_J_m2": {"r²SCAN": 4.51, "PBEsol": 5.09, "RPBE": 4.0}, "agreement": "The methods agree on the sign of the boundary's energy, and span 8% of r²SCAN's value. The methods agree on the sign of the work of separation, and span 24% of r²SCAN's value.", "r²SCAN_plain_faces": {"about": "r²SCAN relaxed the perfect crystal's slab, 14 Å thick or more and in its smallest repeat, at the flat cut on this plane that the potential found weakest. Where the grains' planes differ, it's the mean of their two slabs. The work to those faces is the work of that cleaving less the boundary's energy.", "work_of_cleaving_the_perfect_crystal_J_m2": 6.86, "work_of_separation_to_those_faces_J_m2": 4.51}, "r²SCAN_form": {"about": "A bond joins unlike atoms within 2.97 Å, so any between like atoms go uncounted. An atom is disturbed if its nearest shells, of twelve or more atoms, lie, as a root mean square, over a tenth of the shortest bond from their places in either grain. A hole's radius is the distance from its middle to the nearest nucleus. Counts are for one boundary.", "excess_volume_A3_per_A2": 0.24, "repeat_in_coincidence_cells": 1, "repeat's_area_A2": 23.2, "the_boundary's_plane_is": "a mirror", "disturbed_atoms_per_nm2": 38.9, "net_bonds_missing_per_nm2": 17.3, "bonds_cut_in_separation_per_nm2": 34.6, "shortest_distances_A": {"bicrystal": {"B–B": 1.74, "B–Ti": 2.28, "Ti–Ti": 2.66}, "bulk": {"B–B": 1.75, "B–Ti": 2.38, "Ti–Ti": 3.02}}, "roomiest_hole's_radius_A": {"bicrystal": 1.8, "bulk": 1.63}}, "r²SCAN_sites": {"about": "The 4 most disturbed of the boundary's unlike sites, and then the bulk's.", "columns": ["element", "height_over_the_boundary_A", "in_each_repeat", "bonds", "shortest_bond_A", "mean_bond_A", "voronoi_volume_A3", "bader_charge_e"], "rows": [["B", 0.0, 2, 6, 2.39, 2.43, 8.4, -0.91], ["Ti", 1.33, 2, 10, 2.28, 2.36, 10.8, 1.43], ["Ti", 0.0, 1, 12, 2.39, 2.42, 11.0, 1.55], ["B", 1.21, 4, 5, 2.35, 2.39, 7.9, -0.61], ["Ti", "bulk", null, 12, 2.38, 2.38, 10.3, 1.54], ["B", "bulk", null, 6, 2.38, 2.38, 7.6, -0.77]]}, "r²SCAN_structure": {"about": "The relaxed bicrystal, in Cartesian Å. One boundary lies at z = 14.57, and the other at about 0.", "cell": [[5.239, 0.0, 0.0], [0.0, 4.419, 0.0], [0.0, 0.0, 29.139]], "atoms": ["B 0.38 4.30 0.00", "Ti 1.31 2.10 0.00", "B 2.24 4.30 0.00", "B 4.80 0.94 1.21", "B 3.06 0.94 1.21", "Ti 3.93 3.16 1.33", "Ti 1.31 4.20 2.27", "B 2.18 1.98 2.29", "B 0.44 1.98 2.29", "B 4.81 3.01 3.43", "B 3.05 3.01 3.43", "Ti 3.93 0.80 3.44", "B 0.44 4.05 4.52", "B 2.18 4.05 4.52", "Ti 1.31 1.83 4.52", "Ti 3.93 2.87 5.63", "B 4.80 0.66 5.63", "B 3.06 0.66 5.63", "B 0.44 1.69 6.73", "B 2.18 1.69 6.73", "Ti 1.31 3.90 6.73", "Ti 3.93 0.52 7.84", "B 3.06 2.73 7.84", "B 4.80 2.73 7.84", "B 2.18 3.76 8.94", "B 0.44 3.76 8.94", "Ti 1.31 1.55 8.94", "B 3.06 0.37 10.05", "B 4.80 0.37 10.05", "Ti 3.93 2.59 10.05", "Ti 1.31 3.62 11.13", "B 2.19 1.41 11.14", "B 0.43 1.41 11.14", "B 3.06 2.44 12.28", "B 4.80 2.44 12.28", "Ti 3.93 0.22 12.30", "Ti 1.31 1.26 13.24", "B 2.18 3.48 13.36", "B 0.44 3.48 13.36", "B 4.86 0.12 14.57", "Ti 3.93 2.32 14.57", "B 3.00 0.12 14.57", "B 0.44 3.48 15.77", "B 2.18 3.48 15.77", "Ti 1.31 1.26 15.90", "Ti 3.93 0.22 16.84", "B 3.06 2.44 16.86", "B 4.80 2.44 16.86", "B 0.43 1.41 17.99", "B 2.19 1.41 17.99", "Ti 1.31 3.62 18.01", "B 4.80 0.37 19.09", "B 3.06 0.37 19.09", "Ti 3.93 2.59 19.09", "Ti 1.31 1.55 20.20", "B 0.44 3.76 20.20", "B 2.18 3.76 20.20", "B 4.80 2.73 21.30", "B 3.06 2.73 21.30", "Ti 3.93 0.52 21.30", "Ti 1.31 3.90 22.41", "B 2.18 1.69 22.41", "B 0.44 1.69 22.41", "B 3.06 0.66 23.51", "B 4.80 0.66 23.51", "Ti 3.93 2.87 23.51", "B 2.18 4.05 24.62", "B 0.44 4.05 24.62", "Ti 1.31 1.83 24.62", "Ti 3.93 0.80 25.70", "B 3.05 3.01 25.71", "B 4.81 3.01 25.71", "B 2.18 1.98 26.85", "B 0.44 1.98 26.85", "Ti 1.31 4.20 26.86", "Ti 3.93 3.16 27.81", "B 3.06 0.94 27.93", "B 4.80 0.94 27.93"]}, "run_times": ["search for the boundary's low forms, on the learned potential NEP89 (in LAMMPS) and the learned potential PET-MAD, 2 runs: 299 to 406 s each on 16 vCPUs (AMD EPYC, Intel Xeon).", "r²SCAN relaxation of the bulk, in our DFT code (3 atoms): 21 s on 16 vCPUs (AMD EPYC).", "r²SCAN relaxation of one form of the boundary, with single points of it and of the perfect crystal, in our DFT code (78 atoms): 198 s on 16 vCPUs (Intel Xeon 6975P-C).", "r²SCAN single points of the bicrystal and the perfect crystal, in our DFT code (78 atoms): 463 s on 16 vCPUs (AMD EPYC).", "search for the weakest cut, on the learned potential PET-MAD (78 atoms): 39 s on 16 vCPUs (Intel Xeon).", "r²SCAN relaxation and single point of the cleaved cell, in our DFT code, 2 runs (39 to 78 atoms): 130 to 677 s each on 16 vCPUs (Intel Xeon).", "PBEsol relaxation of the bulk, in our DFT code (3 atoms): 17 s on 16 vCPUs (AMD EPYC).", "PBEsol single points of the bicrystal and the perfect crystal, in our DFT code (78 atoms): 408 s on 16 vCPUs (Intel Xeon).", "PBEsol single point of the cleaved cell, in our DFT code (78 atoms): 451 s on 16 vCPUs (Intel Xeon).", "RPBE relaxation of the bulk, in our DFT code (3 atoms): 17 s on 16 vCPUs (AMD EPYC).", "RPBE single points of the bicrystal and the perfect crystal, in our DFT code (78 atoms): 361 s on 16 vCPUs (Intel Xeon).", "RPBE single point of the cleaved cell, in our DFT code (78 atoms): 228 s on 16 vCPUs (Intel Xeon).", "search for the perfect crystal's weakest flat cut, on the learned potential PET-MAD (39 atoms): 24 s on 8 vCPUs (AMD EPYC)."]}